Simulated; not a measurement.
{"material": "P-42m AgIn₅Se₈(001) on I4mm Pb₂ZrTiO₆(110) [perovskite (100)]", "family": "junctions of semiconductors and insulators", "design": {"substrate": "Pb2ZrTiO6", "film": "AgIn5Se8", "fit": 1}, "method": "One abrupt interface between two stoichiometric slabs in vacuum, at 0 K, with the film strained to the substrate. Indices are on the axes of each space group's standard setting. Each crystal was relaxed beforehand in r²SCAN+rVV10 in VASP. The learned potential PET-MAD ranked its faces and endings, and with D3 chose the arrangement, and but for magnetic metals and some other magnets set the film's thinning and inner displacements and each slab's far face, which DFT holds as they are. r²SCAN+rVV10 in our DFT code (PAW, 480 eV, dipole correction) relaxed up to 6 Å on each side of the interface, and the same atoms of each slab alone, for up to three pairs of endings. The values are those of the pair with the highest work of separation less the cost of its two cuts, which is the potential's less what the bare slabs gain in DFT. Band edges are those of the unstrained bulk crystals in HSE06, plus any spin–orbit shift, lined up by the atoms' potentials in each slab's middle, and followed to the interface along any field there. The spin–orbit shifts of Pb₂ZrTiO₆ are HSE06's own, on that build. They're how far the whole zone's edges move, against the mean potential, when the coupling is turned on. The spin–orbit shifts of AgIn₅Se₈ are from r²SCAN in VASP. A bare slab's levels follow its field only until a band edge reaches the Fermi level, but the dipole follows it all the way, as the joined cell's levels do.", "check_against_measurements": {"summary": "The valence offsets were compared with published measurements on 103 pairs, whatever face was measured, and the conduction offsets on 40, many of them derived from measured gaps. They were 0.91 and 0.93 eV off (root mean square). Half of the valence offsets were within 0.38 eV, but 19 missed by over 1 eV, and the worst by 3.9 eV. Sorted afterwards, those with a face that is said to be made neutral by a partly filled plane, or with a warning of a field, did no better than predicting no change, and those with a gap of over 6 eV were about 1.2 eV off. The work and the dipole are unchecked. About a fifth of the library was added after this comparison: most of its magnets, ordered alloys and semimetals, every crystal of over 24 atoms, and those with Pr, Nd or a noble gas.", "properties": {"valence offset": {"bar": "missed, with a mean error in a change of 0.92 eV, against a bar of 0.35 and 1.76 for predicting no change", "least_change_taken_as_resolved": "0.95 eV"}, "conduction offset": {"bar": "missed, with a mean error in a change of 0.70 eV, against a bar of 0.35 and 1.42 for predicting no change", "least_change_taken_as_resolved": "0.95 eV"}}}, "known_limit": "Our DFT code often warns that a k-mesh, which is shifted off Γ, lacks the crystal's symmetry. For 107 bulk crystals with that warning, the HSE06 gaps were within 0.1 eV of VASP's. Its effect on the slabs is untested.", "warnings": ["Pb₂ZrTiO₆ is a small ordered cell, which stands for a crystal whose mixed atoms are usually disordered. Its gap and band edges may differ from a random one's by a few tenths of an eV.", "Nothing tests how far the two crystals would react in time, or whether this interface could be grown. Other faces, endings or oxygen contents can give very different values."], "caution": "Some of these results are doubtful; see the notes after them.", "substrate": {"formula": "Pb2ZrTiO6", "space_group": "I4mm", "lattice_lengths_A": [5.683, 5.683, 8.287], "face": "(110)", "cells_in_the_ending": 1, "outer_planes_before_relaxing": "ZrTiO₄, Pb₂O₂ at 2.0 Å", "on_the_relaxed_bare_face": "each element's outermost atom lies at a depth of 0.0 Å for O, 0.2 Å for Zr, 0.3 Å for Ti and 1.6 Å for Pb", "hse06_gap_eV": 3.11, "r2scan_rvv10_gap_without_spin_orbit_coupling_eV": 2.58, "spin_orbit_coupling_included": true, "bare_ionisation_energy_eV": 6.0, "bare_electron_affinity_eV": 2.89}, "film": {"formula": "AgIn5Se8", "space_group": "P-42m", "lattice_lengths_A": [5.809, 5.809, 11.733], "face": "(001)", "cells_in_the_ending": 2, "outer_planes_before_relaxing": "Ag, Se₄ at 1.4 Å, In₄ at 2.9 Å", "on_the_relaxed_bare_face": "each element's outermost atom lies at a depth of 0.0 Å for Ag, 0.1 Å for Se and 1.7 Å for In", "note": "The lattice lengths are the unstrained crystal's, and the bare levels the strained film's.", "hse06_gap_eV": 1.18, "r2scan_rvv10_gap_without_spin_orbit_coupling_eV": 0.64, "spin_orbit_coupling_included": true, "bare_ionisation_energy_eV": 5.93, "bare_electron_affinity_eV": 4.75}, "fit": "2 cells of AgIn₅Se₈(001) on 2 of Pb₂ZrTiO₆(110), with [100] along [1-11], in 66.6 Å² and 156 atoms; the film is strained by +0.9% and −2.2% in the plane and +0.9% along its normal", "values": {"valence_offset_eV": -0.35, "conduction_offset_eV": -2.28, "work_of_separation_J_per_m2": 0.59, "shortest_distance_across_A": 2.25, "interface_dipole_eV": -0.34, "alignment": "staggered (type II), with the lower conduction edge in AgIn₅Se₈ and the higher valence edge in Pb₂ZrTiO₆"}, "standard_errors": {}, "definitions": {"valence_offset_eV": "The film's valence edge less the substrate's.", "conduction_offset_eV": "The film's conduction edge less the substrate's.", "work_of_separation_J_per_m2": "The energy to part the interface into two relaxed slabs, with the film still strained.", "shortest_distance_across_A": "The shortest distance between an atom of the substrate and one of the film.", "interface_dipole_eV": "How far joining raises the film's levels against the substrate's, from where a common vacuum level puts them."}, "search": ["the learned potential PET-MAD, with D3's dispersion, relaxed 32 placings of 2 pairs of endings, and has a work of separation of 0.69 J/m² for this one", "Pb₂ZrTiO₆ ends, before relaxing and in one cell of its face, in ZrTiO₄, Pb₂O₂ at 2.0 Å", "AgIn₅Se₈(001) is made neutral by a partly filled outer plane, and ends, before relaxing and in 2 cells of its face, in Ag, Se₄ at 1.4 Å, In₄ at 2.9 Å", "Pb₂ZrTiO₆'s indices are on its ordered cell's axes, and its (110) is the (100) face of its parent perovskite"], "other_endings": ["in the same DFT with Pb₂ZrTiO₆ ending in Pb₂O₂, ZrTiO₄ at 2.1 Å, which ranks 0.20 J/m² behind: valence offset +0.32 eV, conduction offset −1.61 eV, dipole +0.73 eV and work of separation 0.40 J/m², with a bare ionisation energy of 5.60 eV for Pb₂ZrTiO₆ and Ag–O nearest across (its joined cell's furthest atom, of Ag, moved 0.54 Å; less sure, for a rearranged bare slab)"], "bonding": "shortest distance across 2.25 Å (Ag–O, the film's atom first); contacts within 1.17 times their covalent radii and 0.7 Å of both atoms' shortest: Ag–O 1.5 per nm² at 2.25 Å, Se–Zr 3.0 per nm² at 2.96–3.08 Å, Se–Ti 3.0 per nm² at 2.98–3.18 Å", "structure": {"cell_A": [[5.772, 0.0, 0.0], [-0.354, 11.539, 0.0], [0.0, 0.0, 56.0]], "symbols": "O Pb Pb O Zr Ti O O O O O Pb Pb O Zr Ti O O O O O Pb Pb O Zr Ti O O O O O Pb Pb O Zr Ti O O O O O Pb Pb O Zr Ti O O O O O Pb Pb O Zr Ti O O O O O Pb Pb O Zr Ti O O O O O Pb Pb O Zr Ti O O O O O Pb Pb O Zr Ti O O O O O Pb Pb O Zr Ti O O O O Ag Se Se Se Se In In In In Se Se Se Se In In Se Se Se Se In In In In Se Se Se Se Ag Ag Se Se Se Se In In In In Se Se Se Se In In Se Se Se Se In In In In Se Se Se Se Ag", "substrate_atoms": 100, "positions_from_the_learned_potential_A": [[4.8, 1.56, 6.96], [4.1, 3.86, 7.06], [1.29, 1.42, 6.99], [1.71, 3.7, 7.09], [4.5, 1.13, 8.95], [1.47, 4.09, 8.91], [3.43, 2.86, 9.01], [-0.03, 5.16, 8.85], [2.82, 5.53, 8.87], [0.63, 2.26, 9.05], [1.75, 3.92, 10.92], [1.43, 1.33, 11.06], [4.19, 4.09, 11.01], [4.72, 1.11, 11.04], [1.51, 4.14, 13.0], [4.49, 1.24, 13.0], [0.11, 5.5, 13.0], [3.18, 2.52, 13.0], [0.28, 2.45, 13.0], [3.16, 5.42, 13.0], [4.69, 1.05, 14.95], [4.25, 4.28, 15.01], [1.45, 1.39, 15.01], [1.72, 3.93, 15.07], [4.48, 1.25, 17.02], [1.52, 4.12, 17.02], [3.08, 2.61, 17.02], [0.2, 5.4, 17.02], [3.07, 5.33, 17.02], [0.36, 2.53, 17.02], [1.72, 3.93, 18.97], [1.45, 1.39, 19.02], [4.25, 4.28, 19.02], [4.69, 1.05, 19.08], [1.52, 4.14, 21.0], [4.44, 1.22, 21.03], [0.05, 5.43, 21.05], [3.17, 2.51, 20.99], [0.3, 2.43, 20.98], [3.15, 5.43, 21.03], [4.66, 1.22, 23.01], [4.42, 4.36, 22.99], [1.36, 1.21, 22.87], [1.61, 3.86, 23.07], [4.42, 1.31, 25.0], [1.59, 4.01, 24.86], [3.01, 2.67, 25.14], [0.25, 5.45, 24.96], [3.0, 5.41, 24.89], [0.25, 2.66, 25.14], [4.62, 7.33, 6.96], [3.92, 9.63, 7.06], [1.12, 7.19, 6.99], [1.54, 9.47, 7.09], [4.32, 6.9, 8.95], [1.3, 9.86, 8.91], [3.26, 8.63, 9.01], [-0.21, 10.93, 8.85], [2.64, 11.3, 8.87], [0.45, 8.03, 9.05], [1.57, 9.69, 10.92], [1.26, 7.1, 11.06], [4.01, 9.86, 11.01], [4.54, 6.88, 11.04], [1.33, 9.91, 13.0], [4.32, 7.01, 13.0], [-0.07, 11.27, 13.0], [3.0, 8.28, 13.0], [0.1, 8.22, 13.0], [2.98, 11.19, 13.0], [4.51, 6.82, 14.95], [4.07, 10.05, 15.01], [1.27, 7.16, 15.01], [1.54, 9.7, 15.07], [4.31, 7.02, 17.02], [1.34, 9.89, 17.02], [2.9, 8.38, 17.02], [0.03, 11.17, 17.02], [2.9, 11.1, 17.02], [0.18, 8.3, 17.02], [1.54, 9.7, 18.97], [1.27, 7.16, 19.02], [4.07, 10.05, 19.02], [4.51, 6.82, 19.08], [1.36, 9.85, 21.05], [4.34, 7.06, 21.06], [0.0, 11.3, 21.09], [3.02, 8.3, 21.01], [0.08, 8.23, 20.93], [2.97, 11.23, 20.97], [4.48, 6.85, 23.01], [4.13, 9.84, 23.45], [1.53, 7.06, 23.48], [1.51, 9.82, 23.11], [4.44, 6.91, 25.07], [1.3, 9.99, 24.95], [2.98, 8.34, 24.95], [-0.02, 11.21, 25.0], [2.85, 11.15, 25.01], [0.15, 8.4, 24.97], [0.08, 8.42, 49.04], [1.84, 6.71, 48.85], [4.53, 4.1, 48.91], [1.74, 1.21, 48.91], [4.09, 10.13, 48.85], [2.96, 8.42, 47.27], [0.15, 5.43, 47.31], [3.14, 2.66, 47.38], [-0.0, 11.41, 47.32], [4.63, 7.11, 45.65], [1.53, 3.92, 45.63], [4.74, 1.38, 45.64], [1.3, 9.73, 45.66], [3.05, 5.53, 44.29], [2.88, 11.3, 44.29], [1.43, 7.11, 42.99], [4.67, 3.96, 42.99], [1.61, 1.34, 42.99], [4.5, 9.73, 42.99], [0.17, 5.53, 41.27], [2.96, 8.42, 41.27], [-0.01, 11.3, 41.27], [3.14, 2.65, 41.27], [4.31, 6.83, 39.77], [1.8, 4.24, 39.77], [4.48, 1.06, 39.77], [1.62, 10.01, 39.77], [0.08, 8.42, 38.34], [0.25, 2.65, 38.34], [1.72, 6.83, 37.01], [4.39, 4.24, 37.01], [1.89, 1.06, 37.01], [4.21, 10.01, 37.01], [2.96, 8.42, 35.46], [0.16, 5.53, 35.46], [3.14, 2.65, 35.46], [-0.01, 11.3, 35.46], [4.6, 7.14, 33.79], [1.5, 3.93, 33.79], [4.78, 1.37, 33.79], [1.32, 9.7, 33.79], [3.05, 5.53, 32.45], [2.88, 11.3, 32.45], [1.45, 7.11, 31.11], [4.69, 3.94, 31.12], [1.57, 1.31, 31.1], [4.45, 9.71, 31.09], [0.16, 5.53, 29.43], [2.92, 8.42, 29.35], [0.02, 11.22, 29.4], [3.11, 2.66, 29.44], [4.52, 7.02, 27.95], [1.97, 4.41, 27.95], [4.31, 0.88, 27.99], [1.43, 9.82, 27.86], [0.27, 2.64, 27.49]], "relaxed_positions_A": [[4.8, 1.56, 6.96], [4.1, 3.86, 7.06], [1.29, 1.42, 6.99], [1.71, 3.7, 7.09], [4.5, 1.13, 8.95], [1.47, 4.09, 8.91], [3.43, 2.86, 9.01], [-0.03, 5.16, 8.85], [2.82, 5.53, 8.87], [0.63, 2.26, 9.05], [1.75, 3.92, 10.92], [1.43, 1.33, 11.06], [4.19, 4.09, 11.01], [4.72, 1.11, 11.04], [1.51, 4.14, 13.0], [4.49, 1.24, 13.0], [0.11, 5.5, 13.0], [3.18, 2.52, 13.0], [0.28, 2.45, 13.0], [3.16, 5.42, 13.0], [4.69, 1.05, 14.95], [4.25, 4.28, 15.01], [1.45, 1.39, 15.01], [1.72, 3.93, 15.07], [4.48, 1.25, 17.02], [1.52, 4.12, 17.02], [3.08, 2.61, 17.02], [0.2, 5.4, 17.02], [3.07, 5.33, 17.02], [0.36, 2.53, 17.02], [1.72, 3.93, 18.97], [1.45, 1.39, 19.02], [4.25, 4.28, 19.02], [4.69, 1.05, 19.08], [1.52, 4.14, 20.99], [4.44, 1.2, 21.01], [0.05, 5.43, 21.07], [3.17, 2.52, 21.01], [0.28, 2.45, 21.02], [3.15, 5.42, 21.04], [4.64, 1.2, 23.02], [4.42, 4.33, 22.9], [1.35, 1.22, 22.86], [1.64, 3.88, 23.08], [4.4, 1.31, 24.98], [1.61, 4.02, 24.87], [2.98, 2.65, 25.23], [0.26, 5.45, 25.01], [3.0, 5.4, 24.94], [0.23, 2.65, 25.14], [4.62, 7.33, 6.96], [3.92, 9.63, 7.06], [1.12, 7.19, 6.99], [1.54, 9.47, 7.09], [4.32, 6.9, 8.95], [1.3, 9.86, 8.91], [3.26, 8.63, 9.01], [-0.21, 10.93, 8.85], [2.64, 11.3, 8.87], [0.45, 8.03, 9.05], [1.57, 9.69, 10.92], [1.26, 7.1, 11.06], [4.01, 9.86, 11.01], [4.54, 6.88, 11.04], [1.33, 9.91, 13.0], [4.32, 7.01, 13.0], [-0.07, 11.27, 13.0], [3.0, 8.28, 13.0], [0.1, 8.22, 13.0], [2.98, 11.19, 13.0], [4.51, 6.82, 14.95], [4.07, 10.05, 15.01], [1.27, 7.16, 15.01], [1.54, 9.7, 15.07], [4.31, 7.02, 17.02], [1.34, 9.89, 17.02], [2.9, 8.38, 17.02], [0.03, 11.17, 17.02], [2.9, 11.1, 17.02], [0.18, 8.3, 17.02], [1.54, 9.7, 18.97], [1.27, 7.16, 19.02], [4.07, 10.05, 19.02], [4.51, 6.82, 19.08], [1.35, 9.85, 21.04], [4.34, 7.07, 21.04], [-0.0, 11.31, 21.1], [3.01, 8.3, 21.02], [0.07, 8.24, 20.95], [2.95, 11.23, 20.97], [4.47, 6.84, 23.02], [4.13, 9.83, 23.48], [1.54, 7.06, 23.49], [1.51, 9.82, 23.12], [4.44, 6.87, 25.05], [1.3, 9.99, 24.94], [2.98, 8.33, 24.98], [-0.03, 11.21, 25.03], [2.85, 11.14, 25.06], [0.15, 8.4, 24.99], [0.1, 8.42, 49.06], [1.87, 6.71, 48.87], [4.56, 4.1, 48.93], [1.77, 1.21, 48.93], [4.12, 10.13, 48.87], [2.99, 8.42, 47.28], [0.18, 5.43, 47.33], [3.17, 2.66, 47.39], [0.03, 11.41, 47.33], [4.66, 7.11, 45.67], [1.56, 3.92, 45.65], [4.77, 1.38, 45.65], [1.33, 9.73, 45.67], [3.08, 5.53, 44.31], [2.9, 11.3, 44.31], [1.46, 7.11, 43.01], [4.7, 3.96, 43.01], [1.64, 1.34, 43.01], [4.53, 9.73, 43.01], [0.19, 5.53, 41.29], [2.99, 8.42, 41.29], [0.02, 11.3, 41.29], [3.17, 2.65, 41.29], [4.34, 6.83, 39.79], [1.83, 4.24, 39.79], [4.51, 1.06, 39.79], [1.65, 10.01, 39.79], [0.11, 8.42, 38.35], [0.28, 2.65, 38.35], [1.75, 6.83, 37.03], [4.42, 4.24, 37.03], [1.92, 1.06, 37.03], [4.24, 10.01, 37.03], [2.99, 8.42, 35.48], [0.19, 5.54, 35.48], [3.17, 2.65, 35.48], [0.02, 11.3, 35.48], [4.63, 7.14, 33.81], [1.53, 3.93, 33.81], [4.81, 1.37, 33.81], [1.35, 9.7, 33.81], [3.08, 5.53, 32.47], [2.9, 11.3, 32.47], [1.47, 7.11, 31.18], [4.72, 3.94, 31.17], [1.59, 1.32, 31.16], [4.48, 9.69, 31.16], [0.19, 5.53, 29.47], [2.94, 8.41, 29.39], [0.04, 11.21, 29.45], [3.14, 2.66, 29.48], [4.61, 7.09, 28.0], [2.01, 4.43, 28.0], [4.38, 0.92, 28.04], [1.5, 9.86, 27.91], [0.37, 2.62, 27.39]], "largest_force_eV_per_A": 0.044}, "notes_on_the_results": {"warnings": ["AgIn₅Se₈'s bare levels, and so the dipole, are those of its partly filled plane, and may be far from a real surface's. So may the line-up, where the crystals hardly bond.", "Alone, the slab of AgIn₅Se₈ has rearranged, moving an atom of Ag by 1.2 Å, much as in the joined cell. Its bare levels are that slab's, and the work is measured against it.", "The comparison with measurements had no search of the whole zone, and took every spin–orbit shift from r²SCAN, so it doesn't test how the edges of Pb₂ZrTiO₆ are found here."]}, "run_times": ["structure search with the learned potential PET-MAD and D3 (156 atoms): 494 s on 16 vCPUs (AMD EPYC).", "r²SCAN+rVV10 potentials and edges of a bulk crystal in our DFT code, 2 runs (10 to 14 atoms): 7 s each on 16 vCPUs (AMD EPYC).", "HSE06 band edges of a bulk crystal in our DFT code, 2 runs (10 to 14 atoms): 17 to 39 s each on 16 vCPUs (AMD EPYC, Intel Xeon).", "r²SCAN+rVV10 relaxation of a slab in our DFT code, 5 runs (56 to 156 atoms): 81 to 1,557 s each on 16 vCPUs (AMD EPYC, Intel Xeon).", "r²SCAN+rVV10 single point of a slab in our DFT code, 5 runs (56 to 156 atoms): 44 to 212 s each on 16 vCPUs (AMD EPYC, Intel Xeon).", "HSE06 band edges of Pb₂ZrTiO₆, at listed points and over the zone, in our DFT code (10 atoms): 21 s on 16 vCPUs (AMD EPYC).", "HSE06 band edges of Pb₂ZrTiO₆ over the zone, without and with spin–orbit coupling, each started from r²SCAN, in our DFT code (10 atoms): 351 s on 16 vCPUs (Intel Xeon).", "HSE06 band edges of AgIn₅Se₈, at listed points and over the zone, in our DFT code (14 atoms): 47 s on 16 vCPUs (AMD EPYC)."]}